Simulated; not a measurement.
{"property": "wetting of a surface by a metal: the energies of its first pseudomorphic layers", "metal": "Ti", "substrate": "bare ZrN(100)", "series": ["Whole layers on bare ZrN(100), by the metal", "Whole layers of Ti, by the substrate"], "slab": "The slab was cut from the bulk crystal, with 8 atomic layers. The lowest 2 are held at the bulk's places. Its cell has 16 atoms. ", "method": "Plane-wave PAW DFT, with a dipole correction, a 15×15 k-mesh and 0.15 eV of Gaussian smearing, from which the energies are extrapolated to none. r²SCAN+rVV10 (cutoff 510 eV) chose the structures. PBEsol (510 eV), rev-vdW-DF2 (510 eV) and RPBE (510 eV) relaxed those again wherever they give a value, with no wider search. All are on r²SCAN+rVV10's lattice. In the DFT code each final energy had a search for lower electronic states with collinear spins, which doesn't try every magnetic order. There is no spin–orbit, zero-point or thermal term, and no vibrations were calculated. The free atom is in each method's lowest state, which needn't be the real atom's.", "search": "Each layer has one atom in the face's smallest cell. It was relaxed from several symmetric places on each of the lowest stacks so far. Each method then relaxed the best again from a shifted start with no symmetry, while the other places may be saddles. The face's smallest cell allows nothing with a longer period, such as a slightly denser or looser layer, a dislocation, a ripple, or an alloy or antiferromagnetic order within a layer, any of which could lie lower. The clean face is unreconstructed too, which favours wetting where the real one reconstructs.", "definitions": "A layer's energy is the best stack's with it less the best without it, for each atom, over the unstrained bulk metal. If the first is negative, a whole layer is lower than large islands on this bare surface, so the metal wets it in equilibrium. If it's positive, this pseudomorphic layer alone doesn't wet.", "known_errors": "This method missed our own mark against measurements. In r²SCAN+rVV10 the first layer's sign gave the observed growth in 29 of 35 pairs, and wrongly said 'wets' in 1 and 'does not wet' in 5, while guessing that metals alone are wetted gets 29. Most of the latter misses are cobalt's. Real growth needn't be in equilibrium, and no nitride or carbide was among those pairs. On twelve of their own faces, metals' layers, which should be zero, were within 0.04 eV of it (about 1% of their cohesive energies). The smallest cell can hold a layer that isn't stable. ", "layers'_energies_over_the_bulk_metal_eV": {"layer 1": {"r²SCAN+rVV10": 0.27, "PBEsol": 0.32, "rev-vdW-DF2": 0.33, "RPBE": 0.43}, "layer 2": {"r²SCAN+rVV10": -0.26, "PBEsol": -0.23, "rev-vdW-DF2": -0.26, "RPBE": -0.26}, "layer 3": {"r²SCAN+rVV10": 0.1, "PBEsol": 0.07, "rev-vdW-DF2": 0.07, "RPBE": 0.09}}, "agreement_on_the_sign": {"layer 1": "all 4 methods agree", "layer 2": "all 4 methods agree", "layer 3": "all 4 methods agree"}, "first_layer's_change_of_the_surface_energy_J_per_m2": {"r²SCAN+rVV10": 0.42, "PBEsol": 0.5, "rev-vdW-DF2": 0.5, "RPBE": 0.66}, "first_layer's_binding_against_free_atoms_eV": {"r²SCAN+rVV10": 4.6, "PBEsol": 5.5, "rev-vdW-DF2": 5.06, "RPBE": 4.38}, "free_atom's_unpaired_electrons": {"r²SCAN+rVV10": 4.0, "PBEsol": 4.0, "rev-vdW-DF2": 3.5, "RPBE": 3.7}, "bulk_metal_cohesive_energy_eV": {"r²SCAN+rVV10": 4.88, "PBEsol": 5.82, "rev-vdW-DF2": 5.38, "RPBE": 4.81}, "in_r²SCAN+rVV10": {"surface_cell_ang": [[2.693, -1.795], [1.795, 2.693]], "bulk_metal": "hcp, with a = 2.928 Å and c = 4.625 Å", "principal_strains_of_the_layers_percent": {"against bcc (100) at the same volume per atom": [-0.4, -0.4]}, "clean_slab": {"work_function_eV": 2.23}, "with 1 layer": {"neighbours_beneath_from_the_first_layer_up": ["1 N at 2.01 Å, and straight above N at a depth of 2.01 Å"], "top_layer's_other_places_over_this_one_eV": {"2 N at 2.57 Å and 2 Zr at 2.79 Å": 1.48, "1 Zr at 3.15 Å, and straight above Zr at a depth of 3.15 Å": 1.97}, "bader_charges_from_the_first_layer_up_e": [0.38], "Hirshfeld_moments_from_the_first_layer_up_muB": [0.76], "top_layer's_d_band_centre_within_-10_to_8_eV_of_the_Fermi_level_eV": 0.96, "work_function_eV": 3.71, "atoms_ang": ["Zr 0.000 0.000 2.000", "N 2.244 0.449 2.000", "N 0.000 0.000 4.289", "Zr 2.244 0.449 4.289", "Zr 0.000 0.000 6.567", "N 2.244 0.449 6.598", "N 0.000 0.000 8.841", "Zr 2.244 0.449 8.892", "Zr 0.000 0.000 11.149", "N 2.244 0.449 11.156", "N 0.000 0.000 13.463", "Zr 2.244 0.449 13.411", "Zr 0.000 0.000 15.768", "N 2.244 0.449 15.711", "Zr 2.244 0.449 18.023", "N 0.000 0.000 17.986", "Ti 0.000 0.000 19.995"]}, "with 2 layers": {"neighbours_beneath_from_the_first_layer_up": ["1 N at 2.06 Å, and straight above N at a depth of 2.06 Å", "4 Ti at 2.75 Å, and straight above Zr at a depth of 3.59 Å"], "Hirshfeld_moments_from_the_first_layer_up_muB": [0.0, 0.0], "top_layer's_d_band_centre_within_-10_to_8_eV_of_the_Fermi_level_eV": 1.06, "work_function_eV": 3.32, "atoms_ang": ["Zr 0.000 0.000 2.000", "N 2.244 0.449 2.000", "N 0.000 0.000 4.289", "Zr 2.244 0.449 4.289", "Zr 0.000 0.000 6.569", "N 2.244 0.449 6.598", "N 0.000 0.000 8.832", "Zr 2.244 0.449 8.898", "Zr 0.000 0.000 11.132", "N 2.244 0.449 11.175", "N 0.000 0.000 13.451", "Zr 2.244 0.449 13.425", "Zr 0.000 0.000 15.774", "N 2.244 0.449 15.701", "Zr 2.244 0.449 18.002", "N 0.000 0.000 18.011", "Ti 0.000 0.000 20.069", "Ti 2.244 0.449 21.595"]}, "with 3 layers": {"neighbours_beneath_from_the_first_layer_up": ["1 N at 2.06 Å, and straight above N at a depth of 2.06 Å", "4 Ti at 2.79 Å, and straight above Zr at a depth of 3.68 Å", "4 Ti at 2.75 Å and 1 Ti at 3.13 Å, and straight above Ti at a depth of 3.13 Å"], "Hirshfeld_moments_from_the_first_layer_up_muB": [0.0, 0.0, 0.0], "top_layer's_d_band_centre_within_-10_to_8_eV_of_the_Fermi_level_eV": 1.14, "work_function_eV": 3.34, "atoms_ang": ["Zr 0.000 0.000 2.000", "N 2.244 0.449 2.000", "N 0.000 0.000 4.289", "Zr 2.244 0.449 4.289", "Zr 0.000 0.000 6.569", "N 2.244 0.449 6.598", "N 0.000 0.000 8.830", "Zr 2.245 0.448 8.898", "Zr 0.001 0.000 11.131", "N 2.245 0.448 11.177", "N 0.001 -0.001 13.449", "Zr 2.245 0.448 13.428", "Zr 0.001 -0.001 15.775", "N 2.245 0.448 15.699", "Zr 2.245 0.448 17.998", "N 0.001 -0.001 18.016", "Ti 0.001 -0.001 20.077", "Ti 2.245 0.448 21.675", "Ti 4.490 0.896 23.207"]}}, "run_times": ["r²SCAN+rVV10 relaxation of a clean slab (16 atoms): 335 s on 16 vCPUs (Intel Xeon).", "r²SCAN+rVV10 relaxation of whole layers, with the search for lower states, in the DFT code, 8 runs (17 to 19 atoms): 149 to 3,252 s each on 16 vCPUs (AMD EPYC, Intel Xeon).", "r²SCAN+rVV10 relaxation of whole layers from a shifted start, with no symmetry, in the DFT code, 7 runs (17 to 19 atoms): 97 to 552 s each on 16 vCPUs (AMD EPYC, Intel Xeon).", "PBEsol relaxation of a clean slab (16 atoms): 60 s on 16 vCPUs (Intel Xeon).", "PBEsol relaxation of whole layers, with the search for lower states, in the DFT code, 3 runs (17 to 19 atoms): 82 to 192 s each on 16 vCPUs (AMD EPYC, Intel Xeon).", "PBEsol relaxation of whole layers from a shifted start, with no symmetry, in the DFT code, 3 runs (17 to 19 atoms): 78 to 105 s each on 16 vCPUs (AMD EPYC, Intel Xeon).", "rev-vdW-DF2 relaxation of a clean slab (16 atoms): 21 s on 16 vCPUs (AMD EPYC).", "rev-vdW-DF2 relaxation of whole layers, with the search for lower states, in the DFT code, 3 runs (17 to 19 atoms): 101 to 174 s each on 16 vCPUs (AMD EPYC).", "rev-vdW-DF2 relaxation of whole layers from a shifted start, with no symmetry, in the DFT code, 3 runs (17 to 19 atoms): 124 to 264 s each on 16 vCPUs (Intel Xeon).", "RPBE relaxation of a clean slab (16 atoms): 52 s on 16 vCPUs (Intel Xeon).", "RPBE relaxation of whole layers, with the search for lower states, in the DFT code, 3 runs (17 to 19 atoms): 85 to 402 s each on 16 vCPUs (Intel Xeon).", "RPBE relaxation of whole layers from a shifted start, with no symmetry, in the DFT code, 3 runs (17 to 19 atoms): 100 to 320 s each on 16 vCPUs (AMD EPYC, Intel Xeon).", "r²SCAN+rVV10 single point of a clean slab, with the search for lower states, in the DFT code (16 atoms): 161 s on 16 vCPUs (AMD EPYC).", "r²SCAN+rVV10 states of a free atom in the DFT code (1 atoms): 75 s on 8 vCPUs (AMD EPYC).", "r²SCAN+rVV10 relaxation of a bulk metal in the DFT code (2 atoms): 17 s on 8 vCPUs (AMD EPYC).", "PBEsol single point of a clean slab, with the search for lower states, in the DFT code (16 atoms): 219 s on 16 vCPUs (Intel Xeon).", "PBEsol states of a free atom in the DFT code (1 atoms): 69 s on 8 vCPUs (AMD EPYC).", "PBEsol relaxation of a bulk metal in the DFT code (2 atoms): 9 s on 8 vCPUs (AMD EPYC).", "rev-vdW-DF2 single point of a clean slab, with the search for lower states, in the DFT code (16 atoms): 340 s on 16 vCPUs (Intel Xeon).", "rev-vdW-DF2 states of a free atom in the DFT code (1 atoms): 124 s on 8 vCPUs (AMD EPYC).", "rev-vdW-DF2 relaxation of a bulk metal in the DFT code (2 atoms): 12 s on 8 vCPUs (AMD EPYC).", "RPBE single point of a clean slab, with the search for lower states, in the DFT code (16 atoms): 247 s on 16 vCPUs (Intel Xeon).", "RPBE states of a free atom in the DFT code (1 atoms): 61 s on 8 vCPUs (AMD EPYC).", "RPBE relaxation of a bulk metal in the DFT code (2 atoms): 9 s on 8 vCPUs (AMD EPYC)."]}